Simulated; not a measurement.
{"property": "ideal shear strength", "host": "NbN", "host_structure": "rock-salt", "load": "shear on (1 1 0) along [1 -1 0]", "hydrostatic_pressure_GPa": -2, "series": ["The ideal strength of rock-salt NbN in shear on (1 1 0) along [1 -1 0], by pressure"], "definition": "The crystal's (1 1 0) planes, whose normal is z, are sheared evenly towards [1 -1 0], which is x, with its atoms and the other five stresses relaxed. The pressure, which is negative in tension, is applied first and kept. Strains are from that state, and stresses are beyond it. The ideal strength is the first peak of the true stress against the engineering strain, along a path that keeps the cell's periodicity and the symmetry that the load leaves. It is an upper bound for a crystal with no defects, and real ones usually fail far below it.", "method": "r²SCAN, PBEsol and RPBE each relaxed the crystal and followed its own path, in VASP 6.6.1 (a patched build), in a cell of 2 atoms with 6,859 k-points and Methfessel–Paxton smearing of 0.2 eV. All values are from plane waves to 600 eV and the PAW datasets Nb_sv_GW and N_GW_new. Stresses were corrected for the basis's Pulay stress. An optimiser of ours relaxed whatever the load's symmetry leaves free, until what was left should change the stress by about 1% or 0.02 GPa, though a point, even the peak, can be some 6% high where the crystal is about to give way. The highest point was then nudged, within that symmetry, and relaxed again more tightly. A fall of under 2% or 0.12 GPa isn't counted as a peak. The peak is the highest calculated point, so its strain can be off by half a step, and its stress can be about 2% low. The runs had no spin, and at the highest stress a start from parallel moments found no lower state. There is no spin–orbit coupling, zero-point motion or temperature.", "known_errors": "Values of this sort haven't been checked against measurements. In a sample of cases, a finer k-mesh with less smearing moved most peaks by under 1%, but several metals' by up to 7%. Where a curve pauses, the mesh can also decide whether that pause counts as the first peak, and so change the value severalfold. Single points in a second code, our DFT code, on the same structures gave most peak stresses within 2%, and all over 1 GPa within 6%. A metal's first slope is less certain than its peak. ", "doubts": ["Some of these results are doubtful; see the notes after them."], "peak_stress_GPa": {"r2SCAN": 24.5, "PBEsol": 26.3, "RPBE": 20.6}, "agreement": "The methods span 5.7 GPa, or 24% of their mean size.", "strain_at_the_peak_percent": {"r2SCAN": 17.5, "PBEsol": 17.5, "RPBE": 17.5}, "how_the_path_ends": {"r2SCAN, PBEsol and RPBE": "The stress passes through a smooth peak."}, "earlier_instability": "Whether a distortion that the path forbids sets in earlier wasn't tested.", "unstrained_crystal": {"space_group": "Fm-3m (225)", "conventional_cell_to_which_the_indices_refer": {"r2SCAN": {"a_ang": 4.42}, "PBEsol": {"a_ang": 4.389}, "RPBE": {"a_ang": 4.452}}, "structure_r2SCAN": {"cell_ang": [[-1.563, -2.21, 1.563], [1.563, -2.21, 1.563], [0.0, 0.0, 3.126]], "atoms_ang": ["Nb 0.000 0.000 0.000", "N 0.000 -2.210 3.126"]}}, "path_r2SCAN": {"columns": ["strain_percent", "stress_GPa", "enthalpy_meV_per_atom", "volume_change_percent", "strain_along_z_percent", "the_Nb–N_bond_that_stretches_most_ang"], "rows": ["0.0 | 0.0 | 0.0 | 0.0 | 0.0 | 2.21", "1.4 | 3.72 | 1.8 | 0.0 | 0.0 | 2.226", "3.5 | 8.72 | 10.7 | 0.2 | 0.3 | 2.252", "7.0 | 16.1 | 40.1 | 0.8 | 1.3 | 2.299", "10.5 | 21.5 | 84.9 | 1.8 | 2.7 | 2.353", "14.0 | 24.1 | 138.6 | 3.1 | 4.5 | 2.413", "17.5 | 24.5 | 195.9 | 4.7 | 6.8 | 2.474", "21.0 | 23.9 | 254.2 | 6.2 | 9.7 | 2.537"]}, "path_PBEsol_strain_percent_and_stress_GPa": "0.0 0.0; 1.4 4.02; 3.5 9.38; 7.0 17.2; 10.5 22.8; 14.0 25.5; 17.5 26.3; 21.0 26.0; 24.5 23.9", "path_RPBE_strain_percent_and_stress_GPa": "0.0 0.0; 1.4 3.32; 3.5 7.72; 7.0 14.0; 10.5 18.3; 14.0 20.2; 17.5 20.6; 21.0 20.3; 24.5 18.7", "at_the_highest_stress_r2SCAN": {"space_group": "C2/m (12)", "stresses_xx_yy_zz_yz_xz_xy_GPa_tension_positive": [0.04, -0.04, 0.02, 0.0, 24.5, 0.0], "bonds_in_the_cell_with_their_lengths_unstrained_and_here_ang": ["2 Nb–N: 2.21 to 2.47", "2 Nb–N: 2.21 to 2.18", "2 Nb–N: 2.21 to 2.10"], "structure": {"cell_ang": [[-1.28, -2.179, 1.669], [1.827, -2.179, 1.669], [0.547, 0.0, 3.338]], "atoms_ang": ["Nb 0.000 0.000 0.000", "N 0.547 -2.179 3.338"]}}, "notes_on_the_results": {"doubts": ["In r²SCAN this structure is unstable, or nearly so, even with no load: its lowest phonon is 10.63i THz at q = (1, 0, 0), and its stiffness's least eigenvalue 65 GPa. So the values are those of a crystal that may distort only as far as its cell and symmetry allow."]}, "run_times": ["r²SCAN relaxation of the crystal, in VASP, 2 runs (2 atoms): 55 to 236 s each on 16 vCPUs (AMD EPYC, Intel Xeon).", "r²SCAN relaxations along the path, in VASP, 2 runs (2 atoms): 342 to 1,357 s each on 16 vCPUs (Intel Xeon).", "r²SCAN single point at the peak, and a trial of moments, in VASP (2 atoms): 750 s on 16 vCPUs (AMD EPYC).", "r²SCAN phonons and stiffness of the unstrained crystal, in VASP (32 atoms): 1,717 s on 32 vCPUs (AMD EPYC).", "PBEsol relaxation of the crystal, in VASP (2 atoms): 24 s on 16 vCPUs (AMD EPYC).", "PBEsol relaxations along the path, in VASP (2 atoms): 797 s on 16 vCPUs (AMD EPYC).", "RPBE relaxation of the crystal, in VASP (2 atoms): 20 s on 16 vCPUs (Intel Xeon).", "RPBE relaxations along the path, in VASP (2 atoms): 767 s on 16 vCPUs (AMD EPYC)."]}